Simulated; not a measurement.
{"formula": "BeAs2", "space_group": "P2_1/c", "property": "phonon spectrum", "method": {"name": "harmonic phonons by finite displacements in r²SCAN", "program": "The DFT code for the forces and phonopy 4.13 for the interpolation, with our own scripts for the force constants and sums", "known_error": "In our tests of r²SCAN on insulators without moments, the highest optical frequency at Γ, without any longitudinal shift, was typically 1.3% from the measured one (91 crystals) and the entropy at 298 K 1.2% (62), with nine in ten within about 6 and 4%, but one soft polar mode was 30% too low."}, "notes": ["The force constants are from frozen waves at 8 distinct wavevectors, on a superlattice that is at least 14 Å across.", "The LO–TO splitting is from Born charges and ε∞ found by perturbation theory with r²SCAN.", "The optical frequencies at Γ are without the shift of the longitudinal modes.", "The sums over the modes are given whether or not the crystal survives to each temperature, and leave out anharmonicity and thermal expansion.", "An instability between the calculated wavevectors could be missed, as could a weak one to a uniform strain.", "The Debye temperature is that of a Debye spectrum with the same mean frequency, and can lie far from the usual one, which rests on the sound waves.", "The dispersion's lines are in the reciprocal axes of the conventional cell, and run from Γ up to the wave that doubles the primitive cell. A point with * is interpolated, which is least sure for the lowest branches, and can make a real mode imaginary. At ζ = 0 the longitudinal modes have their shift for that direction.", "Wavevectors q are in the reciprocal axes of the conventional cell."], "values": {"has_imaginary_modes": false, "highest_frequency_cm-1": 593, "optical_frequencies_at_gamma_cm-1": [76, 80, 90, 91, 93, 96, 104, 105, 107, 112, 113, 114, 124, 134, 136, 143, 145, 152, 157, 157, 158, 162, 179, 180, 197, 201, 204, 220, 226, 238, 243, 244, 249, 252, 252, 255, 257, 259, 261, 262, 262, 266, 267, 267, 273, 468, 471, 482, 491, 492, 495, 496, 496, 504, 505, 520, 520, 524, 524, 525, 531, 531, 532, 533, 536, 581, 587, 591, 592], "highest_longitudinal_frequency_at_gamma_cm-1": 593, "frequencies_at_zone_boundary_cm-1": {"q = (1/2, 0, 0)": [55, 58, 64, 69, 79, 80, 80, 88, 89, 92, 101, 104, 112, 114, 118, 120, 130, 138, 145, 145, 151, 152, 160, 163, 163, 168, 176, 197, 204, 209, 221, 224, 241, 242, 243, 249, 252, 252, 255, 256, 258, 261, 262, 264, 266, 267, 268, 274, 468, 479, 484, 486, 493, 495, 496, 496, 505, 505, 518, 522, 522, 525, 527, 531, 533, 533, 536, 539, 583, 586, 589, 591], "q = (0, 1/2, 0)": [63, 63, 70, 70, 86, 86, 104, 104, 107, 107, 109, 109, 111, 111, 119, 119, 130, 130, 137, 137, 154, 154, 162, 162, 166, 166, 196, 196, 201, 201, 222, 222, 241, 241, 243, 243, 250, 250, 253, 253, 258, 258, 263, 263, 266, 266, 268, 268, 473, 473, 485, 485, 487, 487, 495, 495, 501, 501, 519, 519, 522, 522, 524, 524, 530, 530, 538, 538, 581, 581, 593, 593], "q = (0, 0, 1/2)": [64, 64, 74, 74, 84, 84, 95, 95, 112, 112, 114, 114, 122, 122, 134, 134, 141, 141, 153, 153, 157, 157, 160, 160, 168, 168, 188, 188, 191, 191, 201, 201, 235, 235, 236, 236, 253, 253, 254, 254, 262, 262, 263, 263, 266, 266, 270, 270, 461, 461, 472, 472, 496, 496, 497, 497, 510, 510, 511, 511, 517, 517, 524, 524, 528, 528, 534, 534, 587, 587, 589, 589], "q = (1/2, 1/2, 0)": [66, 66, 68, 68, 87, 87, 96, 96, 98, 98, 114, 114, 117, 117, 127, 127, 133, 133, 135, 135, 155, 155, 160, 160, 164, 164, 193, 193, 201, 201, 222, 222, 239, 239, 249, 249, 250, 250, 253, 253, 258, 258, 263, 263, 266, 266, 268, 268, 474, 474, 486, 486, 487, 487, 496, 496, 502, 502, 516, 516, 520, 520, 526, 526, 529, 529, 544, 544, 583, 583, 591, 591], "q = (1/2, 0, 1/2)": [69, 69, 71, 71, 84, 84, 88, 88, 95, 95, 122, 122, 128, 128, 136, 136, 141, 141, 156, 156, 158, 158, 164, 164, 169, 169, 184, 184, 196, 196, 198, 198, 235, 235, 236, 236, 252, 252, 254, 254, 260, 260, 263, 263, 267, 267, 272, 272, 460, 460, 473, 473, 494, 494, 499, 499, 509, 509, 512, 512, 518, 518, 525, 525, 528, 528, 531, 531, 588, 588, 592, 592], "q = (0, 1/2, 1/2)": [89, 89, 91, 91, 95, 95, 96, 96, 107, 107, 110, 110, 126, 126, 127, 127, 146, 146, 150, 150, 164, 164, 167, 167, 173, 173, 178, 178, 193, 193, 196, 196, 234, 234, 236, 236, 251, 251, 253, 253, 260, 260, 261, 261, 267, 267, 267, 267, 467, 467, 468, 468, 493, 493, 493, 493, 502, 502, 503, 503, 518, 518, 519, 519, 533, 533, 533, 533, 586, 586, 589, 589], "q = (1/2, 1/2, 1/2)": [92, 92, 92, 92, 97, 97, 99, 99, 107, 107, 110, 110, 121, 121, 125, 125, 145, 145, 154, 154, 164, 164, 167, 167, 177, 177, 179, 179, 190, 190, 194, 194, 235, 235, 237, 237, 250, 250, 251, 251, 261, 261, 261, 261, 266, 266, 267, 267, 467, 467, 468, 468, 492, 492, 493, 493, 504, 504, 504, 504, 520, 520, 521, 521, 530, 530, 531, 531, 587, 587, 590, 590]}, "dispersion_cm-1": {"(ζ, 0, 0)": {"ζ = 0": [0, 0, 0, 76, 80, 90, 91, 93, 96, 104, 105, 107, 112, 113, 114, 124, 134, 136, 143, 145, 152, 157, 157, 158, 162, 179, 180, 197, 201, 204, 220, 226, 238, 243, 244, 249, 252, 252, 255, 257, 259, 261, 262, 262, 266, 267, 267, 273, 468, 471, 482, 491, 492, 495, 495, 495, 504, 505, 520, 520, 524, 525, 525, 531, 531, 532, 533, 542, 581, 587, 591, 592], "ζ = 1/4*": [33, 34, 51, 77, 78, 83, 86, 87, 91, 92, 104, 108, 113, 114, 116, 128, 131, 140, 143, 149, 151, 153, 159, 159, 162, 174, 174, 198, 203, 207, 222, 224, 239, 243, 246, 247, 252, 253, 255, 256, 259, 261, 262, 262, 266, 267, 267, 274, 468, 474, 483, 490, 492, 495, 496, 496, 504, 506, 519, 521, 522, 525, 526, 530, 533, 533, 533, 541, 583, 586, 590, 591], "ζ = 1/2": [55, 58, 64, 69, 79, 80, 80, 88, 89, 92, 101, 104, 112, 114, 118, 120, 130, 138, 145, 145, 151, 152, 160, 163, 163, 168, 176, 197, 204, 209, 221, 224, 241, 242, 243, 249, 252, 252, 255, 256, 258, 261, 262, 264, 266, 267, 268, 274, 468, 479, 484, 486, 493, 495, 496, 496, 505, 505, 518, 522, 522, 525, 527, 531, 533, 533, 536, 539, 583, 586, 589, 591]}, "(0, ζ, 0)": {"ζ = 0": [0, 0, 0, 76, 80, 90, 91, 93, 96, 104, 105, 107, 112, 113, 114, 124, 134, 136, 143, 145, 152, 157, 157, 158, 162, 179, 180, 197, 201, 204, 220, 226, 238, 243, 244, 249, 252, 252, 255, 257, 259, 261, 262, 262, 266, 267, 267, 273, 468, 471, 482, 491, 492, 495, 495, 495, 504, 505, 520, 521, 524, 524, 525, 531, 532, 533, 536, 538, 581, 587, 591, 592], "ζ = 1/4*": [34, 38, 61, 81, 83, 85, 94, 99, 100, 102, 106, 108, 110, 112, 115, 127, 132, 133, 141, 145, 148, 156, 157, 160, 164, 184, 187, 189, 202, 204, 220, 225, 238, 242, 244, 247, 251, 252, 253, 255, 259, 259, 260, 264, 266, 267, 267, 271, 469, 476, 479, 490, 491, 492, 496, 496, 501, 503, 519, 521, 522, 524, 524, 527, 531, 532, 536, 538, 581, 585, 592, 592], "ζ = 1/2": [63, 63, 70, 70, 86, 86, 104, 104, 107, 107, 109, 109, 111, 111, 119, 119, 130, 130, 137, 137, 154, 154, 162, 162, 166, 166, 196, 196, 201, 201, 222, 222, 241, 241, 243, 243, 250, 250, 253, 253, 258, 258, 263, 263, 266, 266, 268, 268, 473, 473, 485, 485, 487, 487, 495, 495, 501, 501, 519, 519, 522, 522, 524, 524, 530, 530, 538, 538, 581, 581, 593, 593]}, "(0, 0, ζ)": {"ζ = 0": [0, 0, 0, 76, 80, 90, 91, 93, 96, 104, 105, 107, 112, 113, 114, 124, 134, 136, 143, 145, 152, 157, 158, 158, 162, 179, 180, 197, 201, 204, 220, 226, 238, 243, 244, 249, 252, 252, 255, 257, 259, 261, 262, 262, 266, 267, 267, 273, 468, 471, 482, 491, 492, 495, 496, 496, 504, 505, 520, 520, 524, 524, 525, 531, 531, 532, 533, 537, 581, 587, 592, 593], "ζ = 1/4*": [34, 38, 63, 80, 85, 86, 90, 98, 101, 104, 105, 111, 122, 125, 125, 126, 134, 140, 140, 149, 151, 157, 159, 163, 164, 170, 177, 194, 199, 202, 213, 216, 236, 237, 241, 244, 251, 253, 254, 256, 260, 260, 263, 264, 265, 266, 268, 272, 464, 467, 477, 481, 494, 495, 496, 497, 505, 506, 517, 518, 519, 523, 524, 526, 530, 531, 532, 534, 584, 586, 590, 592], "ζ = 1/2": [64, 64, 74, 74, 84, 84, 95, 95, 112, 112, 114, 114, 122, 122, 134, 134, 141, 141, 153, 153, 157, 157, 160, 160, 168, 168, 188, 188, 191, 191, 201, 201, 235, 235, 236, 236, 253, 253, 254, 254, 262, 262, 263, 263, 266, 266, 270, 270, 461, 461, 472, 472, 496, 496, 497, 497, 510, 510, 511, 511, 517, 517, 524, 524, 528, 528, 534, 534, 587, 587, 589, 589]}}, "density_of_states": {"bin_width_cm-1": 40, "percent_of_modes": [0, 4, 15, 12, 10, 7, 19, 0, 0, 0, 0, 4, 14, 10, 6]}, "mean_frequency_cm-1": 290, "mean_frequency_by_element_cm-1": {"Be": 496, "As": 187}, "debye_temperature_of_the_mean_frequency_K": 556, "widest_gap_cm-1": 185, "branch_groups": [{"branches": 32, "range_cm-1": [0, 226], "kinetic_energy_percent": {"As": 96}}, {"branches": 16, "range_cm-1": [234, 274], "kinetic_energy_percent": {"As": 99}}, {"branches": 20, "range_cm-1": [459, 544], "kinetic_energy_percent": {"Be": 94}}, {"branches": 4, "range_cm-1": [581, 593], "kinetic_energy_percent": {"Be": 93}}], "zero_point_energy_meV_per_atom": 53.9, "vibrational_free_energy_meV_per_atom": {"50 K": 54, "100 K": 51, "200 K": 39, "298 K": 18, "600 K": -84, "1000 K": -276}, "vibrational_entropy_J_per_K_mol_atoms": {"50 K": 1.9, "100 K": 6.9, "200 K": 16.5, "298 K": 24.1, "600 K": 39.8, "1000 K": 52.1}, "isochoric_heat_capacity_J_per_K_mol_atoms": {"50 K": 4.3, "100 K": 10.4, "200 K": 17.3, "298 K": 20.6, "600 K": 23.7, "1000 K": 24.5}, "isochoric_specific_heat_at_298_K_J_per_g_K": 0.389, "mean_on_site_force_constant_N_per_m": {"Be": 136, "As": 190}, "rms_displacement_along_one_axis_at_298_K_Å": {"Be": 0.09, "As": 0.077}, "rms_displacement_along_one_axis_at_0_K_Å": {"Be": 0.066, "As": 0.039}, "rms_displacement_by_axis_at_298_K_Å": {"Be": {"a": 0.091, "b": 0.091, "c": 0.089}, "As": {"a": 0.078, "b": 0.077, "c": 0.077}}}, "structure": {"cell": {"a": 8.656, "b": 7.284, "c": 7.528, "beta": 102.58}, "sites": [["Be", "4e", 0.0925, 0.2488, 0.3983], ["Be", "4e", 0.3852, 0.5955, 0.7214], ["As", "4e", 0.0465, 0.7472, 0.3865], ["As", "4e", 0.241, 0.5046, 0.4462], ["As", "4e", 0.2394, 0.5073, 0.9234], ["As", "4e", 0.3983, 0.5861, 0.224]], "relaxed_in": "r²SCAN", "starting_structure": "a guess, made by putting other elements into another crystal's structure, and relaxing or resizing it with learned potentials"}, "ground_state": {"method": "r²SCAN", "program": "dft", "energy_above_hull_meV_per_atom": 0, "magnetic_order": "none"}, "notes_on_the_results": {"notes": ["The zone's boundary is listed only where a wave doubles the cell. The softest mode there has 96% of its kinetic energy on As, and moves the atoms mostly along b.", "The remaining notes are on the crystal's structure and ground state.", "At its size, the gap in r²SCAN is typically 20 to 40% too narrow, by our tests, and can be under half the real one."]}, "run_times": {"this_property": ["r²SCAN single point, 163 runs: from 15 s (24 atoms, 64 k-points) to 2.3 min (48 atoms, 32 k-points) on 16 vCPUs, summing to 1.8 h.", "r²SCAN DFPT permittivity and Born charges with their ground state (24 atoms, 54 k-points, 128-point k-mesh for the density and further k-points of its own for the field's response): 5.5 min on 16 vCPUs (AMD EPYC).", "phonopy, phonon spectrum and thermal properties from given force constants (24 atoms): 5 s on 4 vCPUs (AMD EPYC).", "phonopy, phonon density of states from given force constants (24 atoms): 2 s on 4 vCPUs (AMD EPYC).", "phonopy, phonon dispersion from given force constants (24 atoms): 2 s on 4 vCPUs (AMD EPYC).", "Together these used 30 vCPU-hours."]}}